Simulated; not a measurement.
{"formula": "Zr20Ge13", "space_group": "P2/m", "property": "plasma frequency and Fermi velocity", "method": {"name": "r²SCAN", "program": "The DFT code and BoltzTraP2 26.3.1", "known_error": "In our tests on 28 metals, its plasma frequencies missed the measured ones by 13% in the median and were mostly too high, most of all in the magnets Fe and FeSn, at 1.7 and 2.6 times the measured."}, "notes": ["BoltzTraP2 interpolated the bands from 1845 irreducible k-points. The sums over the Fermi surface are at 300 K, without spin–orbit coupling. The plasma frequency is Drude's, unscreened. All electrons are taken to have one mean free path λ, which isn't calculated. Correlations that make electrons heavier are left out."], "values": {"plasma_frequency_eV": 2.23, "rms_fermi_velocity_1e5_m_per_s": 2.84, "resistivity_times_mean_free_path_1e-16_ohm_m2": 30.6, "lowest_plasma_frequency_eV": 1.73, "highest_plasma_frequency_eV": 2.96, "resistivity_times_mean_free_path_along_best_axis_1e-16_ohm_m2": 19.4, "resistivity_times_mean_free_path_along_worst_axis_1e-16_ohm_m2": 43.8}, "structure": {"cell": {"a": 5.674, "b": 14.08, "c": 8.142, "beta": 90.02}, "sites": [["Zr", "2i", 0, 0.3339, 0], ["Zr", "2j", 0.5, 0.3355, 0], ["Zr", "2k", 0, 0.1672, 0.5], ["Zr", "2l", 0.5, 0.1686, 0.5], ["Zr", "2m", 0.2628, 0, 0.7365], ["Zr", "2n", 0.2501, 0.5, 0.2441], ["Zr", "4o", 0.2504, 0.375, 0.6256], ["Zr", "4o", 0.2602, 0.1335, 0.1325], ["Ge", "1a", 0, 0, 0], ["Ge", "2m", 0.2482, 0, 0.3887], ["Ge", "2n", 0.2484, 0.5, 0.8864], ["Ge", "4o", 0.248, 0.197, 0.8043], ["Ge", "4o", 0.2498, 0.3087, 0.3076]], "relaxed_in": "r²SCAN", "starting_structure": "a guess, made by putting other elements into another crystal's structure, and relaxing or resizing it with learned potentials"}, "ground_state": {"method": "r²SCAN", "program": "dft", "energy_above_hull_meV_per_atom": 12, "magnetic_order": "none"}, "notes_on_the_results": {"notes": ["The plasma frequency is 2.96 eV along a, 1.78 along b and 1.73 along c, with a root mean square of 2.23. On their own k-mesh, these sums have 0.47 states per eV and atom at the Fermi level.", "The resistivity times λ is 19.4 × 10⁻¹⁶ Ω m² along a, 42.3 along b and 43.8 along c, with a harmonic mean of 30.6."]}, "run_times": {"this_property": ["r²SCAN single point with band energies, 12 runs (33 atoms, 80 k-points): from 41 s (bands at 42 k-points) to 3.5 min (bands at 320 k-points) on 16 vCPUs (AMD EPYC), summing to 28 min.", "BoltzTraP2, band interpolation and Boltzmann transport, 5 runs (33 atoms, 14 bands): from 3 s (42 irreducible k-points) to 18 s (1,845 irreducible k-points) on 4 vCPUs (AMD EPYC), summing to 33 s.", "Together these used 7.5 vCPU-hours."]}}